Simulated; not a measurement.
{"series": "Local modes of Mg_Si–P_Si in β-Si₃N₄, by charge", "what_changes": "the charge", "about": "These values are gathered from the members' own records, and the series may have further members that aren't given here. A pair of members is compared in the methods that have both. The methods disagree on it if two put it in opposite orders, each by more than any stated margin, and it's otherwise too close to tell if one is within that margin. Signs are counted likewise. A percentage is null where the mean size is within the margin. Agreement between methods doesn't show that they're right.", "quantities": [{"quantity": "the harmonic wavenumber of the highest local vibrational mode of the defect's light atoms and their neighbours, in cm⁻¹", "methods_and_checks": ["Plane-wave PAW DFT in VASP, by finite displacements, in cells of 64 to 224 sites. Each method relaxes the defect itself, on one fixed lattice. A mode counts as local only outside the host's phonon bands, so a defect with none may still vibrate faster than one whose mode lies in a gap between them. Another method's value is for the mode that is highest in r²SCAN, though it may not be that method's own highest. It's r²SCAN's value times their ratio, which may be from a smaller cell or fewer k-points. A small v is a vacancy. For modes of heavier atoms, r²SCAN passed a check against 45 measured lines in semiconductors, with none in an oxide. It found no mode for one. Its harmonic values of the rest were 2.0% off on average and 9% at worst, and its changes between defects in one host were 8% off, with the right sign in 269 of the 270 that were over 3%. HSE06 was about 2% off, and PBEsol and RPBE 3 to 4% too low."], "members": [{"member": "-1", "note": "In r²SCAN it lies 8% above the host's phonon bands. It's mostly a motion of the atoms about the light ones.", "r²SCAN": 1214.0, "HSE06": 1221.0, "PBEsol": 1199.0, "RPBE": 1205.0}, {"member": "0", "note": "In r²SCAN it lies 8% above the host's phonon bands. The light atom with the largest share is P (15%), which is nearest to N at 1.57 Å and N at 1.67 Å.", "r²SCAN": 1214.0, "HSE06": 1222.0, "PBEsol": 1197.0, "RPBE": 1203.0}], "agreement": {"margin": 10.0, "all methods": {"on_each_member's_sign": {"agree": 2, "disagree": 0}, "on_each_pair's_order": {"agree": 0, "disagree": 0, "too_close_to_tell": 1}}, "HSE06 against r²SCAN": {"on_each_member's_sign": {"agree": 2, "disagree": 0}, "on_each_pair's_order": {"agree": 0, "disagree": 0, "too_close_to_tell": 1}, "mean_difference": 7.5, "mean_absolute_difference_as_percent_of_the_mean_size": 0.6, "mean_absolute_difference_in_changes_between_members_as_percent_of_their_mean_size": null}, "PBEsol against r²SCAN": {"on_each_member's_sign": {"agree": 2, "disagree": 0}, "on_each_pair's_order": {"agree": 0, "disagree": 0, "too_close_to_tell": 1}, "mean_difference": -16.0, "mean_absolute_difference_as_percent_of_the_mean_size": 1.3, "mean_absolute_difference_in_changes_between_members_as_percent_of_their_mean_size": null}, "RPBE against r²SCAN": {"on_each_member's_sign": {"agree": 2, "disagree": 0}, "on_each_pair's_order": {"agree": 0, "disagree": 0, "too_close_to_tell": 1}, "mean_difference": -10.0, "mean_absolute_difference_as_percent_of_the_mean_size": 0.8, "mean_absolute_difference_in_changes_between_members_as_percent_of_their_mean_size": null}}}]}